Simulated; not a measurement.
{"series": "Ordered monolayers: R–COOH → RCOO* + ½ H₂; bare Ru(0001); 3.97 molecules per nm²", "what_changes": "the tail", "about": "These values are gathered from the members' own records, and the series may have further members that aren't given here. A pair of members is compared in the methods that have both. The methods disagree on it if two put it in opposite orders, each by more than any stated margin, and it's otherwise too close to tell if one is within that margin. Signs are counted likewise. A percentage is null where the mean size is within the margin. Agreement between methods doesn't show that they're right.", "quantities": [{"quantity": "the energy of the equation, per molecule, in eV", "methods_and_checks": ["Plane-wave PAW DFT in VASP 6.6.1, at 0 K with no vibrations. rev-vdW-DF2 relaxed the structures, and r²SCAN+rVV10, optB88-vdW and BEEF-vdW are single points on those. These calculations missed our marks against measured monolayers, as their changes of work function are off by 69 to 87%, mostly too negative, and their energies are unchecked. A second, harder search of 55 random layers found a packing over 0.1 eV lower for 3 of them, by up to 0.3 eV (16%). It moved their changes of work function, which depend strongly on the packing, by about 0.14 eV (12%) on average, and by up to 1.6 eV."], "members": [{"member": "R = ethyl", "rev-vdW-DF2": -1.44, "r²SCAN+rVV10": -1.59, "optB88-vdW": -1.58, "BEEF-vdW": -1.13}, {"member": "R = butyl", "rev-vdW-DF2": -1.58, "r²SCAN+rVV10": -1.73, "optB88-vdW": -1.78, "BEEF-vdW": -1.24}, {"member": "R = pentafluorophenyl", "rev-vdW-DF2": -1.87, "r²SCAN+rVV10": -2.13, "optB88-vdW": -2.14, "BEEF-vdW": -1.55}, {"member": "R = phenyl", "note": "This layer is overcrowded: in rev-vdW-DF2 that of 3.17 per nm², at -2.39 eV a molecule, is lower even per area.", "rev-vdW-DF2": -1.73, "r²SCAN+rVV10": -1.94, "optB88-vdW": -1.92, "BEEF-vdW": -1.32}, {"member": "R = benzyl", "note": "This layer is overcrowded: in rev-vdW-DF2 that of 3.17 per nm², at -2.44 eV a molecule, is lower even per area.", "rev-vdW-DF2": -1.92, "r²SCAN+rVV10": -2.16, "optB88-vdW": -2.14, "BEEF-vdW": -1.34}, {"member": "R = octyl", "rev-vdW-DF2": -1.9, "r²SCAN+rVV10": -2.07, "optB88-vdW": -2.25, "BEEF-vdW": -1.46}, {"member": "R = 11-aminoundecyl", "rev-vdW-DF2": -2.26, "r²SCAN+rVV10": -2.42, "optB88-vdW": -2.74, "BEEF-vdW": -1.83}, {"member": "R = 11-hydroxyundecyl", "rev-vdW-DF2": -2.2, "r²SCAN+rVV10": -2.38, "optB88-vdW": -2.67, "BEEF-vdW": -1.66}, {"member": "R = undec-10-enyl", "rev-vdW-DF2": -2.1, "r²SCAN+rVV10": -2.24, "optB88-vdW": -2.53, "BEEF-vdW": -1.73}, {"member": "R = undecyl", "rev-vdW-DF2": -2.14, "r²SCAN+rVV10": -2.3, "optB88-vdW": -2.58, "BEEF-vdW": -1.63}, {"member": "R = 12,12,12-trifluorododecyl", "rev-vdW-DF2": -2.29, "r²SCAN+rVV10": -2.47, "optB88-vdW": -2.81, "BEEF-vdW": -1.9}, {"member": "R = biphenyl-4-yl", "rev-vdW-DF2": -1.99, "r²SCAN+rVV10": -2.19, "optB88-vdW": -2.3, "BEEF-vdW": -1.6}, {"member": "R = dodecyl", "rev-vdW-DF2": -2.23, "r²SCAN+rVV10": -2.39, "optB88-vdW": -2.72, "BEEF-vdW": -1.81}, {"member": "R = octadecyl", "rev-vdW-DF2": -2.77, "r²SCAN+rVV10": -2.93, "optB88-vdW": -3.48, "BEEF-vdW": -2.22}], "agreement": {"margin": 0.1, "all methods": {"on_each_member's_sign": {"agree": 14, "disagree": 0}, "on_each_pair's_order": {"agree": 65, "disagree": 0, "too_close_to_tell": 26}}, "r²SCAN+rVV10 against rev-vdW-DF2": {"on_each_member's_sign": {"agree": 14, "disagree": 0}, "on_each_pair's_order": {"agree": 73, "disagree": 0, "too_close_to_tell": 18}, "mean_difference": -0.18, "mean_absolute_difference_as_percent_of_the_mean_size": 8.9, "mean_absolute_difference_in_changes_between_members_as_percent_of_their_mean_size": 10.2}, "optB88-vdW against rev-vdW-DF2": {"on_each_member's_sign": {"agree": 14, "disagree": 0}, "on_each_pair's_order": {"agree": 76, "disagree": 0, "too_close_to_tell": 15}, "mean_difference": -0.373, "mean_absolute_difference_as_percent_of_the_mean_size": 18.4, "mean_absolute_difference_in_changes_between_members_as_percent_of_their_mean_size": 48.9}, "BEEF-vdW against rev-vdW-DF2": {"on_each_member's_sign": {"agree": 14, "disagree": 0}, "on_each_pair's_order": {"agree": 67, "disagree": 0, "too_close_to_tell": 24}, "mean_difference": 0.429, "mean_absolute_difference_as_percent_of_the_mean_size": 21.1, "mean_absolute_difference_in_changes_between_members_as_percent_of_their_mean_size": 26.5}}}, {"quantity": "the change of work function, in eV", "methods_and_checks": ["Plane-wave PAW DFT in VASP 6.6.1, at 0 K with no vibrations. rev-vdW-DF2 relaxed the structures, and r²SCAN+rVV10, optB88-vdW and BEEF-vdW are single points on those. These calculations missed our marks against measured monolayers, as their changes of work function are off by 69 to 87%, mostly too negative, and their energies are unchecked. A second, harder search of 55 random layers found a packing over 0.1 eV lower for 3 of them, by up to 0.3 eV (16%). It moved their changes of work function, which depend strongly on the packing, by about 0.14 eV (12%) on average, and by up to 1.6 eV."], "members": [{"member": "R = ethyl", "rev-vdW-DF2": -1.67, "r²SCAN+rVV10": -1.68, "optB88-vdW": -1.6, "BEEF-vdW": -1.47}, {"member": "R = butyl", "rev-vdW-DF2": -1.64, "r²SCAN+rVV10": -1.66, "optB88-vdW": -1.59, "BEEF-vdW": -1.46}, {"member": "R = pentafluorophenyl", "rev-vdW-DF2": -0.02, "r²SCAN+rVV10": -0.06, "optB88-vdW": 0.06, "BEEF-vdW": 0.2}, {"member": "R = phenyl", "note": "This layer is overcrowded: in rev-vdW-DF2 that of 3.17 per nm², at -2.39 eV a molecule, is lower even per area.", "rev-vdW-DF2": -1.66, "r²SCAN+rVV10": -1.66, "optB88-vdW": -1.62, "BEEF-vdW": -1.49}, {"member": "R = benzyl", "note": "This layer is overcrowded: in rev-vdW-DF2 that of 3.17 per nm², at -2.44 eV a molecule, is lower even per area.", "rev-vdW-DF2": -1.35, "r²SCAN+rVV10": -1.33, "optB88-vdW": -1.29, "BEEF-vdW": -1.18}, {"member": "R = octyl", "rev-vdW-DF2": -1.6, "r²SCAN+rVV10": -1.63, "optB88-vdW": -1.55, "BEEF-vdW": -1.43}, {"member": "R = 11-aminoundecyl", "rev-vdW-DF2": -2.59, "r²SCAN+rVV10": -2.62, "optB88-vdW": -2.53, "BEEF-vdW": -2.38}, {"member": "R = 11-hydroxyundecyl", "rev-vdW-DF2": -2.68, "r²SCAN+rVV10": -2.7, "optB88-vdW": -2.63, "BEEF-vdW": -2.49}, {"member": "R = undec-10-enyl", "rev-vdW-DF2": -1.4, "r²SCAN+rVV10": -1.42, "optB88-vdW": -1.35, "BEEF-vdW": -1.22}, {"member": "R = undecyl", "rev-vdW-DF2": -1.51, "r²SCAN+rVV10": -1.53, "optB88-vdW": -1.46, "BEEF-vdW": -1.34}, {"member": "R = 12,12,12-trifluorododecyl", "rev-vdW-DF2": -0.61, "r²SCAN+rVV10": -0.62, "optB88-vdW": -0.55, "BEEF-vdW": -0.43}, {"member": "R = biphenyl-4-yl", "rev-vdW-DF2": -1.82, "r²SCAN+rVV10": -1.84, "optB88-vdW": -1.79, "BEEF-vdW": -1.65}, {"member": "R = dodecyl", "rev-vdW-DF2": -1.7, "r²SCAN+rVV10": -1.73, "optB88-vdW": -1.65, "BEEF-vdW": -1.53}, {"member": "R = octadecyl", "rev-vdW-DF2": -1.71, "r²SCAN+rVV10": -1.73, "optB88-vdW": -1.65, "BEEF-vdW": -1.53}], "agreement": {"margin": 0.3, "all methods": {"on_each_member's_sign": {"agree": 13, "disagree": 0, "too_close_to_tell": 1}, "on_each_pair's_order": {"agree": 51, "disagree": 0, "too_close_to_tell": 40}}, "r²SCAN+rVV10 against rev-vdW-DF2": {"on_each_member's_sign": {"agree": 13, "disagree": 0, "too_close_to_tell": 1}, "on_each_pair's_order": {"agree": 53, "disagree": 0, "too_close_to_tell": 38}, "mean_difference": -0.0179, "mean_absolute_difference_as_percent_of_the_mean_size": 1.3, "mean_absolute_difference_in_changes_between_members_as_percent_of_their_mean_size": 2.2}, "optB88-vdW against rev-vdW-DF2": {"on_each_member's_sign": {"agree": 13, "disagree": 0, "too_close_to_tell": 1}, "on_each_pair's_order": {"agree": 52, "disagree": 0, "too_close_to_tell": 39}, "mean_difference": 0.0543, "mean_absolute_difference_as_percent_of_the_mean_size": 3.5, "mean_absolute_difference_in_changes_between_members_as_percent_of_their_mean_size": 1.9}, "BEEF-vdW against rev-vdW-DF2": {"on_each_member's_sign": {"agree": 13, "disagree": 0, "too_close_to_tell": 1}, "on_each_pair's_order": {"agree": 52, "disagree": 0, "too_close_to_tell": 39}, "mean_difference": 0.183, "mean_absolute_difference_as_percent_of_the_mean_size": 11.7, "mean_absolute_difference_in_changes_between_members_as_percent_of_their_mean_size": 2.5}}}]}